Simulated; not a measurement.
{"formula": "Sm2SeO6", "space_group": "P2_1/c", "property": "refractive index and optical absorption", "method": {"name": "r²SCAN by independent particles, moved to HSE06's gap, without excitons, local fields, phonons or spin–orbit coupling", "program": "our DFT code", "known_error": "We have no test with 4f electrons held in the core, and in our tests on 54 other crystals with direct gaps over 1.2 eV, it missed the refractive index measured below the gap by 3% on average."}, "notes": ["The 4f electrons of Sm are held in the core, so every transition from or to them is missing, and the real crystal can absorb light below these onsets.", "The remaining notes are on the crystal's structure and ground state.", "Sm is calculated as trivalent, with its 4f electrons held in the core, so their moment and levels are left out. Its PAW file is pslibrary's, regenerated with an added f projector that was set by agreement with VASP.", "Sm's empty 4f level may really lie below the conduction band, and narrow the gap.", "The gap in r²SCAN is usually too narrow, unless a real 4f level lies inside it."], "values": {"refractive_index_at_long_wavelengths": 1.93, "electronic_permittivity": 3.74, "refractive_index_at_589_nm": 1.96, "refractive_index_at_589_nm_by_polarisation": {"at 3° from c": 1.94, "nearly perpendicular to the bc plane": 1.97, "along b": 1.98}, "birefringence_at_long_wavelengths": 0.033, "birefringence_at_589_nm": 0.034, "abbe_number": 48, "onset_of_direct_absorption_at_1_per_μm_eV": 5.24, "onset_above_band_gap_eV": 0.39, "onset_of_direct_absorption_at_10_per_μm_eV": 5.54, "direct_absorption_at_589_nm_per_μm": 0, "efficiency_of_an_ideal_solar_cell_0.5_μm_thick_by_direct_absorption_percent": 0.0}, "structure": {"cell": {"a": 5.26, "b": 5.913, "c": 8.813, "beta": 122.85}, "sites": [["Sm", "4e", 0.2788, 0.0844, 0.7469], ["Se", "2a", 0, 0, 0], ["O", "4e", 0.1249, 0.0381, 0.2307], ["O", "4e", 0.2076, 0.7338, 0.057], ["O", "4e", 0.3268, 0.1542, 0.0414]], "relaxed_in": "r²SCAN", "starting_structure": "a guess, made by putting other elements into another crystal's structure, and relaxing or resizing it with learned potentials"}, "ground_state": {"method": "r²SCAN", "program": "our DFT code", "energy_above_hull_meV_per_atom": 0, "magnetic_order_without_4f_moments": "none"}, "notes_on_the_results": {"notes": ["Every transition is moved up by 1.25 eV, which makes the least direct gap 5.03 eV, as in HSE06. The band gap in HSE06 is 4.85 eV, and without phonons nothing is absorbed between the two.", "The transition across r²SCAN's least direct gap, at Γ, is forbidden or nearly so: its Kane energy 2|p|²/m is under 0.01 eV. The first transition at that point whose mean Kane energy is 1 eV or more lies 0.51 eV higher.", "Some polarisation reaches 1 per μm at 5.22 eV, and at 5.36 eV all of them do, a spread of 0.14 eV. The first polarisation lies at 19° from c and the last along b, 90° apart.", "Up to 12 eV, the mean ε₂, smoothed by 0.1 eV, has peaks of 1.4 at 6.1 eV and 9.2 at 11.3 eV.", "The onsets share the error of HSE06's gap. In our tests on crystals other than halides to which it gave 4 to 6 eV, HSE06 missed 14 measured band gaps by 0.4 eV on average, nearly always too narrow, and 28 edges of absorption by as much, either way."]}, "run_times": {"this_property": ["Our DFT code, HSE06 single point with band energies (18 atoms, 30 k-points, bands at 7 k-points): 2.5 min on 16 vCPUs (Intel Xeon).", "Our DFT code, r²SCAN single point with independent-particle optics (18 atoms, 72 k-points, 36-point k-mesh for the optics, 146 bands, k·p interpolation between the k-points): 1.9 min on 4 vCPUs (Intel Xeon).", "Our DFT code, r²SCAN single point with independent-particle optics (18 atoms, 72 k-points, 1 k-point for the optics, 51 empty bands): 51 s on 4 vCPUs (Intel Xeon).", "Together these used 51 vCPU-minutes."]}}